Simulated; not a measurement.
{"formula": "Pd8Pt2Sb", "space_group": "C2/m", "property": "Bader charges", "method": {"name": "r²SCAN, with Bader's analysis of the density", "program": "our DFT code", "known_error": "In our tests on over 100 crystals, our DFT code's and VASP's mean charges of an element differed by 0.01 e in the median, and by about 0.3 e at most, in perchlorates, where our DFT code's match a calculation with all the electrons."}, "notes": ["Sites are numbered by element in the order of the structure's list, and are given only where an element's atoms differ by 0.05 e or more.", "A Bader charge is not an oxidation state: in a salt it's usually smaller, and in an alloy it also counts how the atoms share the space.", "Our own script averages the atoms' charges, and gives any maximum of the density on a bond between two like atoms of a non-metal or metalloid to those atoms.", "Electrons between the atoms, as in an electride, count as an atom's unless the density has a maximum there.", "The values leave out spin–orbit coupling."], "values": {"mean_charges_e": {"Pd": -0.05, "Pt": -0.19, "Sb": 0.75}, "charges_of_unlike_sites_e": {"Pd1": -0.02, "Pd2": -0.02, "Pd3": -0.05, "Pd4": -0.09}, "mean_basin_volumes_Å3": {"Pd": 14.9, "Pt": 16.9, "Sb": 16.2}}, "structure": {"cell": {"a": 14.234, "b": 3.981, "c": 6.149, "beta": 104.15}, "sites": [["Pd", "4i", 0.0911, 0, 0.4521], ["Pd", "4i", 0.1823, 0, 0.9074], ["Pd", "4i", 0.363, 0, 0.8189], ["Pd", "4i", 0.4541, 0, 0.2727], ["Pt", "4i", 0.2736, 0, 0.3669], ["Sb", "2a", 0, 0, 0]], "relaxed_in": "r²SCAN", "starting_structure": "a guess, made by putting other elements into another crystal's structure, and relaxing or resizing it with learned potentials"}, "ground_state": {"method": "r²SCAN", "program": "our DFT code", "energy_above_hull_meV_per_atom": 7, "magnetic_order": "none"}, "run_times": {"this_property": ["Our DFT code, r²SCAN single point with Bader charges (11 atoms, 600 k-points): 26 s on 16 vCPUs (AMD EPYC)."]}}